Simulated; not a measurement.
{"property": "nucleation of a metal on a surface: a small cluster, flat against heaped", "metal": "Mg", "atoms": 6, "substrate": "bare α-Al₂O₃(0001)", "series": ["Mg clusters on bare α-Al₂O₃(0001), by the number of atoms", "Clusters of 6 atoms on bare α-Al₂O₃(0001), by the metal", "Clusters of 6 Mg atoms, by the substrate"], "slab": "The slab was cut from the bulk crystal, with 4 Al–O₃–Al layers, of which the lowest is held. Its back is bare and relaxed. Its cell has 140 atoms.", "method": "Plane-wave PAW DFT, with a dipole correction, a 2×2 k-mesh and 0.03 eV of Gaussian smearing, from which the energies are extrapolated to none. r²SCAN+rVV10 (cutoff 570 eV) chose the structures. PBEsol (510 eV) and rev-vdW-DF2 (510 eV) relaxed those again wherever they give a value, with no wider search. All are on r²SCAN+rVV10's lattice. HSE06+D3(BJ) (510 eV) gives single points on r²SCAN+rVV10's structures. In the DFT code each final energy had a search for lower electronic states with collinear spins, which doesn't try every magnetic order. There is no spin–orbit, zero-point or thermal term, and no vibrations were calculated. The free atom is in each method's lowest state, which needn't be the real atom's.", "search": "The learned potentials PET-MAD-S v1.6.0 and PET-OMat-S v1.0.0 (with D3) and a third one relaxed 550 random, grown and altered starts, and any that split or came within 4.3 Å of its periodic image was dropped. r²SCAN+rVV10 at 450 eV on a 1×1 k-mesh shifted off Γ began to relax 23 of their low structures, and went on with 7, of which 3 had the full settings. A potential also chose some of the relaxations' steps, but every structure here ends on DFT's own forces (at most 0.06 eV/Å, or 0.08 in the other relaxed methods).", "definitions": "A cluster is heaped if an atom sits on top of others, or stands over 1.2 Å above one and clearly further from the slab, so an upright one counts. Any other is called flat, and can be tilted, puckered or even three-dimensional. Either may be a saddle. One under which a bond of the slab has parted counts apart, as reacted. Reactions, alloying and defects weren't searched for. But for their difference, the energies are of the lower of flat and heaped, and a positive binding is a gain.", "known_errors": "This method missed our own marks against measurements. In r²SCAN+rVV10, dimers' binding on metals had a median error of 47% (0.09 eV; always guessing the measured median gives 34%), too strong in 6 of 14, with the right sign in 10 of 11 changes over 0.1 eV. Lone atoms' binding, nearly all on metals, had a median error of 26% (0.53 eV; always guessing the measured median gives 15%), too strong in 21 of 26, with the right sign in 48 of 62 changes over 0.1 eV. Whether the flat cluster of six is the lower gave the observed wetting in 50 of 59 pairs, and wrongly said 'wets' in 9 and 'does not wet' in 0, while guessing that metals alone are wetted gets 50. No nitride, silica or passivated face was among these. A search of twice the effort from another seed, on 25 random pairs of this sort, ended over 0.1 eV lower for 8 of 129 structures and as much higher for 1 (by at most 1.2 eV, or 11% of that one's binding against free atoms). It found 6 forms that the first hadn't, and missed 3. With a denser mesh (and a metal one layer thicker) or a wider sheet, the binding per atom of 12 clusters of four against free atoms moved by at most 0.09 eV (2%). Heaped less flat moved by at most 0.11 eV (10% of its mean size), but for one case whose new search missed the lowest heap, by 2.0 eV.", "note": "Its flat form's atoms differ in height by 1.1 Å, so that form isn't a level layer.", "energies_eV": {"heaped less flat, for the whole cluster (positive if flat is lower)": {"r²SCAN+rVV10": 0.4, "PBEsol": 0.69, "rev-vdW-DF2": 0.84, "HSE06+D3(BJ)": 0.48}, "binding per atom, against lone adatoms": {"r²SCAN+rVV10": 0.16, "PBEsol": 0.38, "rev-vdW-DF2": 0.27, "HSE06+D3(BJ)": 0.32}, "binding of the last atom, against a lone adatom": {"r²SCAN+rVV10": 0.1, "PBEsol": 0.25, "rev-vdW-DF2": 0.19}, "energy per atom over the bulk metal": {"r²SCAN+rVV10": -0.04, "PBEsol": 0.04, "rev-vdW-DF2": -0.14}, "binding per atom, against free atoms": {"r²SCAN+rVV10": 1.86, "PBEsol": 1.67, "rev-vdW-DF2": 1.51, "HSE06+D3(BJ)": 1.81}, "binding against two clusters, of 4 and 2 atoms": {"r²SCAN+rVV10": 0.78, "PBEsol": 1.03, "rev-vdW-DF2": 1.01, "HSE06+D3(BJ)": 1.01}, "binding against two clusters, of 3 and 3 atoms": {"r²SCAN+rVV10": -0.11, "PBEsol": -0.24, "rev-vdW-DF2": -0.09}}, "agreement_on_the_sign": {"heaped less flat, for the whole cluster (positive if flat is lower)": "all 4 methods agree", "binding per atom, against lone adatoms": "all 4 methods agree"}, "structures_in_r²SCAN+rVV10": {"surface_cell_ang": [[12.58, 0.0], [-6.29, 10.89]], "flat": {"shape": "three-dimensional", "raised_atoms": 0, "distances_between_neighbours_ang": [3.04, 3.05, 3.07, 3.35, 3.38], "each_atom's_nearest_in_the_slab_ang": ["O 1.98, O 2.02, O 2.10", "O 2.02, O 2.10, O 2.19", "O 2.05, O 2.06, O 2.21", "O 2.03, O 2.07, O 2.21", "O 2.16", "O 2.98, O 3.04, O 3.05, Al 3.24, Al 3.30, Al 3.32"], "heights_over_the_clean_slab's_highest_atom_but_H_ang": [1.23, 1.38, 1.34, 1.33, 1.93, 2.36], "largest_move_of_a_slab_atom_but_H_ang": 0.62, "atoms'_Hirshfeld_moments_muB": [0.0, 0.0, 0.0, 0.0, 0.0, 0.0], "moment_of_the_cell_muB": 0.0, "highest_filled_and_lowest_empty_level_on_the_mesh_from_the_vacuum_eV": [-4.09, -3.3], "binding_within_the_cluster_lifted_off_and_frozen_eV": 1.21, "binding_of_that_frozen_cluster_to_the_slab_eV": 9.95, "distance_to_its_periodic_image_ang": 4.5, "atoms_from_its_middle_ang": ["Mg -2.43 -1.71 -0.36", "Mg 2.19 -3.34 -0.22", "Mg 1.30 1.46 -0.26", "Mg -3.45 3.12 -0.27", "Mg 3.95 -0.51 0.34", "Mg -1.56 0.97 0.77"], "nearest_slab_atoms_ang": ["O -3.57 -2.62 -1.71", "O -1.03 -2.17 -1.75", "O 3.46 -3.75 -1.74", "O -3.63 4.45 -1.79", "O 0.89 2.87 -1.68", "O 2.55 0.94 -1.81", "O -4.48 2.05 -1.70", "O -2.68 -0.21 -1.81", "O 0.94 -4.15 -1.69", "O 4.45 -1.05 -1.69", "O 1.80 -1.74 -1.67", "O -1.97 2.47 -1.77", "O 0.01 0.51 -1.79", "Al -5.18 5.07 -1.01", "Al -2.44 -1.63 -3.07", "Al 4.76 -2.71 -1.08", "Al -3.35 3.01 -3.04", "Al 2.06 -3.24 -3.00", "Al 3.90 1.96 -1.11", "Al 1.16 1.43 -3.05", "Al 0.23 -1.11 -1.11", "Al -4.21 0.41 -1.12", "Al -0.66 3.47 -1.09", "Al 2.95 -0.64 -2.64", "O 5.41 1.39 -1.76", "Al -3.38 -4.31 -2.21"]}, "heaped": {"shape": "three-dimensional", "raised_atoms": 1, "distances_between_neighbours_ang": [2.98, 3.04, 3.11, 3.24, 3.26, 3.29, 3.29], "each_atom's_nearest_in_the_slab_ang": ["O 2.05, O 2.05, O 2.13", "Al 2.71", "O 2.10, O 2.11, O 2.17", "O 3.29", "O 2.02, O 2.03, O 2.16", "O 2.10, O 2.11, O 2.11"], "heights_over_the_clean_slab's_highest_atom_but_H_ang": [1.31, 3.22, 1.41, 2.74, 1.27, 1.36], "largest_move_of_a_slab_atom_but_H_ang": 0.71, "bader_charge_e": 6.44, "atoms'_Hirshfeld_moments_muB": [0.1, 0.7, 0.0, 0.0, -0.1, 0.0], "moment_of_the_cell_muB": 0.0, "highest_filled_and_lowest_empty_level_on_the_mesh_from_the_vacuum_eV": [-4.18, -3.2], "binding_within_the_cluster_lifted_off_and_frozen_eV": 1.69, "binding_of_that_frozen_cluster_to_the_slab_eV": 9.07, "distance_to_its_periodic_image_ang": 4.8, "atoms_from_its_middle_ang": ["Mg -0.54 2.25 -0.58", "Mg -1.40 -0.29 1.34", "Mg 0.34 -2.35 -0.47", "Mg 1.52 0.42 0.86", "Mg 4.09 0.81 -0.62", "Mg -4.01 -0.84 -0.53"], "nearest_slab_atoms_ang": ["O 5.42 0.24 -2.02", "O 3.75 2.20 -2.06", "O -1.59 1.32 -2.07", "O -0.74 3.73 -1.98", "O -4.31 0.63 -2.00", "O 1.78 -2.81 -1.92", "O -2.69 -1.33 -2.09", "O -0.74 -3.29 -2.02", "O -5.22 -1.76 -2.00", "O 0.91 1.78 -2.07", "O 2.87 -0.19 -2.09", "O 0.14 -0.90 -2.08", "Al -1.40 -0.32 -1.38", "Al 3.96 0.73 -3.33", "Al -0.45 2.27 -3.32", "Al -4.04 -0.85 -3.29", "Al 2.23 2.78 -1.34", "Al 0.38 -2.35 -3.29", "Al 3.11 -1.78 -1.30", "Al -0.52 -4.95 -1.37", "Al -4.98 -3.44 -1.37", "Al 6.73 1.28 -2.60", "Al -2.28 4.45 -2.45"]}}, "states_in_HSE06+D3(BJ)": {"flat": {"moment_of_the_cell_muB": 0.0, "highest_filled_and_lowest_empty_level_on_the_mesh_from_the_vacuum_eV": [-4.2, -3.13]}, "heaped": {"moment_of_the_cell_muB": 0.0, "highest_filled_and_lowest_empty_level_on_the_mesh_from_the_vacuum_eV": [-4.22, -3.11]}, "clean slab": {"band_edges_from_the_vacuum_on_a_3x3_mesh_through_Gamma_eV": [-7.36, -1.19]}, "D3's_part_of_heaped_less_flat_which_can_jump_with_coordination_eV": 0.1}, "lone_adatom": {"binding_against_the_free_atom_eV": {"r²SCAN+rVV10": 1.7, "PBEsol": 1.29, "rev-vdW-DF2": 1.24, "HSE06+D3(BJ)": 1.49}, "in_r²SCAN+rVV10": {"each_atom's_nearest_in_the_slab_ang": ["O 2.02, O 2.03, O 2.04"], "heights_over_the_clean_slab's_highest_atom_but_H_ang": [1.25], "largest_move_of_a_slab_atom_but_H_ang": 0.61, "bader_charge_e": 1.37, "atoms'_Hirshfeld_moments_muB": [0.0], "moment_of_the_cell_muB": 0.0, "highest_filled_and_lowest_empty_level_on_the_mesh_from_the_vacuum_eV": [-4.38, -2.58]}}, "free_atom's_unpaired_electrons": {"r²SCAN+rVV10": 0.0, "PBEsol": 0.0, "rev-vdW-DF2": 0.0, "HSE06+D3(BJ)": 0.0}, "bulk_metal_cohesive_energy_eV": {"r²SCAN+rVV10": 1.82, "PBEsol": 1.72, "rev-vdW-DF2": 1.37}, "clean_slab_in_r²SCAN+rVV10": {"band_edges_from_the_vacuum_on_a_3x3_mesh_through_Gamma_eV": [-6.64, -1.28]}, "other_runs": "Those of the lone adatom, the clean slab and the other references are in this pair's record of two atoms, and each smaller cluster's in its own.", "run_times": ["relaxations with a learned potential, and not DFT, 5 runs (146 atoms): 2 to 37 s each on one shared H100.", "search for a cluster's structures on the learned potential PET-MAD-S v1.6.0 (146 atoms): 1,411 s on 8 vCPUs (AMD EPYC).", "search for a cluster's structures on the learned potential PET-OMat-S v1.0.0 (146 atoms): 1,130 s on 8 vCPUs (AMD EPYC).", "r²SCAN+rVV10 points of a first look at a cluster, in the DFT code, 10 runs (146 atoms): 98 to 469 s each on 8 vCPUs (AMD EPYC, AMD EPYC 9755, Intel Xeon).", "r²SCAN+rVV10 points of a first look at a cluster (first steps chosen on PET-MAD-S v1.6.0, corrected to them), in the DFT code, 8 runs (146 atoms): 202 to 1,558 s each on 8 vCPUs (AMD EPYC, AMD EPYC 9755, Intel Xeon).", "r²SCAN+rVV10 points of a first look at a cluster (first steps chosen on PET-OMat-S v1.0.0, corrected to them), in the DFT code, 5 runs (146 atoms): 156 to 558 s each on 8 vCPUs (AMD EPYC, AMD EPYC 9755, Intel Xeon).", "r²SCAN+rVV10 points that relax a cluster, in the DFT code, 3 runs (146 atoms): 73 to 680 s each on 8 vCPUs (AMD EPYC 9755, Intel Xeon).", "r²SCAN+rVV10 points that relax a cluster (first steps chosen on PET-MAD-S v1.6.0, corrected to them), in the DFT code, 2 runs (146 atoms): 80 to 524 s each on 8 vCPUs (AMD EPYC 9755).", "r²SCAN+rVV10 points that relax a cluster (first steps chosen on PET-OMat-S v1.0.0, corrected to them), in the DFT code, 2 runs (146 atoms): 328 to 329 s each on 8 vCPUs (AMD EPYC 9755).", "r²SCAN+rVV10 points that relax a cluster, with the search for lower states, in the DFT code, 2 runs (146 atoms): 485 to 1,909 s each on 16 vCPUs (AMD EPYC, Intel Xeon).", "r²SCAN+rVV10 points that relax a cluster, with the search for lower states (first steps chosen on PET-MAD-S v1.6.0, corrected to them), in the DFT code (146 atoms): 309 s on 16 vCPUs (AMD EPYC).", "PBEsol points that relax a cluster, with the search for lower states, in the DFT code, 2 runs (146 atoms): 328 to 395 s each on 16 vCPUs (AMD EPYC, AMD EPYC 9755).", "rev-vdW-DF2 points that relax a cluster, with the search for lower states, in the DFT code, 2 runs (146 atoms): 395 to 611 s each on 16 vCPUs (AMD EPYC).", "HSE06+D3(BJ) single point of a cluster on its slab, with the search for lower states, in the DFT code, 2 runs (146 atoms): 1,929 to 2,140 s each on 32 vCPUs (AMD EPYC).", "r²SCAN+rVV10 single points of a cluster lifted off its slab, with the search for lower states, in the DFT code, 2 runs (6 atoms): 428 to 1,439 s each on 8 vCPUs (AMD EPYC 9755)."]}